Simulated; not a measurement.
{"reaction": "Co(CO)3 + CH3OH → CoH(CH3O)(CO)3", "what": "Oxidative addition in the gas: the metal inserts into the O–H bond of CH3OH.", "about": "One reaction of two uncharged molecules in the gas. The first is a precursor for atomic layer or chemical vapour deposition, a fragment of one or the product of its earlier exchanges, and the other a co-reactant, etchant, by-product or radical that it may meet. Such reactions run where doses overlap, and are only analogues of those on a surface. The reaction was listed by rule, so the same pair may react faster in another way, and its molecules may never have been made. Each is taken as a monomer, though some, such as BH3 and many of Al's, dimerise. Formulas show which atoms are joined, and no multiple bonds.", "method": {"program": "PySCF 2.15.1, in Gaussian basis sets with density fitting. Elements beyond Kr have scalar-relativistic core potentials, and lighter ones no relativity.", "search": "The learned potential OrbMol-v2 searched each molecule's shapes, conformers and spins. It sought the path from random guesses with the bonds half made, and by drawing the free molecules together, and followed each saddle down on both sides. Isomers of one complex are taken to interconvert freely.", "structures": "The lowest few forms of each molecule and the lowest path's saddles were relaxed in ωB97X-D3(BJ), in def2-TZVP with def2-SVP on C and H. So were that path's intermediates, and the reactants' complex and the deepest one where the potential binds them by over 34 kJ/mol, in one whole spin. That functional also gave the harmonic vibrations (by finite differences), the dipoles, the Mayer bond orders and the Hirshfeld charges, whose free atoms are spherical, spin-restricted Hartree–Fock ones.", "energies": "Single points on those structures in def2-TZVPD, with no counterpoise correction. ωB97M-V is the main method, and each molecule has the spin that is lowest in it. Open shells are unrestricted, and so is a singlet saddle, pair's complex or molecule with a partly filled d shell, where ωB97X-D3(BJ) finds that lower. Those states were tested for stability only in that functional, from which the others start. The d⁰ molecules of Cr, Ru and Os were tested too, unless a doubt says otherwise, but are taken as open shells only where all four functionals prefer that by 8 kJ/mol or more, since exact exchange favours it. Other singlet molecules are restricted and untested. r²SCAN has no exact exchange, and usually puts barriers too low. Spin–orbit coupling is left out, but for the levels of free O, OH and halogen atoms, which are from separate first-order PBE0 runs in our DFT code.", "CCSD(T)": "On restricted Hartree–Fock orbitals with a frozen core, in def2-TZVPP, plus MP2's change on going to def2-QZVPP. It isn't extrapolated to a complete basis. Transition metals' outer s and p shells, and the d shells of Ga to Br and In to I, are correlated in these valence bases with no counterpoise correction, which overbinds their saddles and complexes (by up to 26 kJ/mol, or 39%, in a few tests in MP2).", "thermal_terms": "Ideal gases at 1 bar, of rigid rotors with unscaled harmonic vibrations, each in one conformer. The entropy of modes under about 100 cm⁻¹ is damped by Grimme's formula. All the methods share these terms.", "rates": "Transition-state theory from the free reactants over each saddle, with Eckart's tunnelling. That is in series with their meeting, as hard spheres 5 Å across, and with the products' parting, by detailed balance with such a meeting (or for a single product, with its falling apart at kT/h). They're forward rates, in the limit of high pressure, with any complex in a steady state. An error of 10 kJ/mol changes one eightfold at 300 °C. The shared entropies' error can be tenfold too, and isn't in the spread."}, "known_errors": ["Against measurements on small molecules, ωB97M-V missed three of our five marks. Its reaction enthalpies are off by 7 kJ/mol on average (8%) in 27 cases with no transition metal, which passed, and by 20 (24%) in 14 with one, which missed. Its 16 rates of abstraction are off threefold on average, which passed. Its 12 other rates are off twentyfold, and their changes between like cases by 106%, which missed. The worst are its only two of transition metals: Ti(NMe2)4 with NH3 is ten million times too slow, for no known reason, and Fe(CO)4 with H2, which changes spin, 20,000 times too fast. Its 20 activation energies are off by 7 kJ/mol (42%), which missed. In that order CCSD(T), which lacks that Ti case, is off by 6%, 16%, elevenfold, eightfold and 21%. Four more cases have no calculated rate. Nearly all the rates are of silanes and germanes, and none is of Mo, W, Ru, Rh or Ir, nor of an exchange between centres, a silylation, an addition to an oxo or a transfer of O.", "In 47 random cases with a rate, most of them small, a separate search from other random starts gave one over ten times higher in 1 (2%), by 300,000 times, and over ten times lower in 2.", "DFT refines only the potential's lowest saddle for a stage, unless that fails. "], "molecules": {"Co(CO)3": {"spin": "doublet", "charges_e": ["Co +0.06"], "dipole_D": 0.0, "symmetry_number": 6}, "CH3OH": {"spin": "singlet", "reacting_bonds": ["O–H 0.96 Å, order 0.98"], "charges_e": ["O -0.26"], "dipole_D": 1.78, "symmetry_number": 1}, "CoH(CH3O)(CO)3": {"spin": "doublet", "reacting_bonds": ["Co–O 1.84 Å, order 0.87", "Co–H 1.50 Å, order 0.77"], "charges_e": ["Co +0.06"], "dipole_D": 1.83, "symmetry_number": 1}}, "the_parted_bond_in_the_product": "O–H 3.30 Å, order 0.04", "reaction_enthalpy_at_298_K_kJ_mol": {"ωB97M-V": 28.6, "PW6B95-D3(BJ)": 41.2, "PBE0-D3(BJ)": 42.8, "r²SCAN-D4": 11.7, "CCSD(T)": 6.9, "range": "35.9 kJ/mol, 137% of their mean size", "signs": "agree"}, "of_which_zero_point_kJ_mol": -5.5, "reaction_entropy_at_298_K_J_mol_K": -145.8, "ωB97M-V_reaction_free_energy_at_1_bar_kJ_mol": {"100 °C": 83.6, "200 °C": 98.8, "300 °C": 113.9, "400 °C": 128.7}, "paths": [{"whole_spin": "doublet", "tries": 328, "path": "The lowest found. A lower one may exist.", "stages": [{"saddle_between": "the reactants' complex and the product, by descents in DFT", "imaginary_mode_cm-1": "1001i", "enthalpy_over_the_free_reactants_at_298_K_kJ_mol": {"ωB97M-V": 94.0, "PW6B95-D3(BJ)": 102.3, "PBE0-D3(BJ)": 96.9, "r²SCAN-D4": 63.2, "CCSD(T)": 58.3, "range": "44.0 kJ/mol, 53% of their mean size", "signs": "agree"}, "of_which_zero_point_kJ_mol": -9.4, "entropy_at_298_K_J_mol_K": -148.3, "parting": ["O–H 1.52 Å, order 0.22"], "forming": ["Co–O 1.92 Å, order 0.63", "Co–H 1.47 Å, order 0.62"], "charge_on_the_first_reactants_atoms_e": 0.17, "spin_on_them": 1.06, "structure_Å": "Co 0.00 0.00 0.00; C -0.77 -1.08 -1.27; O -1.19 -1.78 -2.07; C -0.01 -1.16 1.46; O 0.05 -1.88 2.34; C -1.33 1.24 0.54; O -2.13 1.97 0.87; C 2.12 1.50 1.08; H 1.37 2.13 1.60; H 3.02 2.11 0.89; H 2.41 0.70 1.78; O 1.63 1.00 -0.14; H 1.35 -0.48 -0.34"}], "lowest_complexes_found": [{"what": "the reactants' complex", "enthalpy_over_the_free_reactants_at_298_K_kJ_mol": {"ωB97M-V": -34.2, "PW6B95-D3(BJ)": -29.9, "PBE0-D3(BJ)": -36.1, "r²SCAN-D4": -58.7, "range": "28.8 kJ/mol, 72% of their mean size", "signs": "agree"}, "entropy_at_298_K_J_mol_K": -135.3, "parting": ["O–H 0.96 Å, order 0.96"], "forming": ["Co–O 2.10 Å, order 0.23", "Co–H 2.61 Å, order 0.00"], "charge_on_the_first_reactants_atoms_e": -0.21, "spin_on_them": 0.98}]}], "rates": {"°C": [100, 200, 300, 400], "log10_rate_constant_cm3_per_molecule_and_s": {"ωB97M-V": [-27.1, -24.3, -22.4, -21.0], "PW6B95-D3(BJ)": [-28.2, -25.2, -23.1, -21.7], "PBE0-D3(BJ)": [-27.5, -24.6, -22.7, -21.3], "r²SCAN-D4": [-22.8, -20.9, -19.6, -18.6], "CCSD(T)": [-22.1, -20.3, -19.1, -18.3], "range": [6.1, 4.9, 4.0, 3.4]}, "ωB97M-V_log10_chance_per_collision": [-17.7, -15.0, -13.1, -11.8], "ωB97M-V_limited_at_300_°C_by": "a saddle", "ωB97M-V_tunnelling_factor_at_the_highest_saddle": [2.0, 1.5, 1.3, 1.2]}, "doubts": ["A single product has to lose its energy in collisions, so at a reactor's low pressure the rate can be far lower, or the product may fall apart in another way.", "Some of these results are doubtful; see the notes after them."], "notes_on_the_results": {"doubts": ["CCSD(T) is unsure for CoH(CH3O)(CO)3, whose T1 diagnostic is 0.054.", "CCSD(T) is unsure for the doublet saddle, whose T1 diagnostic is 0.055.", "The product's values are for its lowest isomer, whose new ligands are 163° apart. The path may end in a higher isomer that has them side by side, and no way between the two was sought."]}, "run_times": ["search over shapes, conformers and spins, with the learned potential OrbMol-v2, 3 runs (6 to 13 atoms): 12 to 45 s each on 4 vCPUs (AMD EPYC, Intel Xeon).", "ωB97X-D3(BJ) relaxations and vibrations, and single points in four functionals, in PySCF (7 atoms): 1,132 s on 16 vCPUs (AMD EPYC).", "ωB97X-D3(BJ) relaxations and vibrations, and single points in four functionals, in PySCF (6 atoms): 31 s on 4 vCPUs (AMD EPYC).", "ωB97X-D3(BJ) relaxations and vibrations, and single points in four functionals, in PySCF (13 atoms): 3,814 s on 8 vCPUs (AMD EPYC).", "search for a reaction's path, with the learned potential OrbMol-v2, 3 runs (13 atoms): 386 to 749 s each on 16 vCPUs (AMD EPYC).", "ωB97X-D3(BJ) saddle search and vibrations, and single points in four functionals, in PySCF (13 atoms): 3,245 s on 8 vCPUs (AMD EPYC).", "ωB97X-D3(BJ) relaxation of a complex, its vibrations, and single points in four functionals, in PySCF (13 atoms): 1,771 s on 8 vCPUs (Intel Xeon).", "CCSD(T) in a triple-zeta basis, and MP2 in that and a quadruple-zeta one, in PySCF (13 atoms): 23,511 s on 32 vCPUs (AMD EPYC).", "CCSD(T) in a triple-zeta basis, and MP2 in that and a quadruple-zeta one, in PySCF (7 atoms): 3,548 s on 16 vCPUs (AMD EPYC).", "CCSD(T) in a triple-zeta basis, and MP2 in that and a quadruple-zeta one, in PySCF (6 atoms): 21 s on 4 vCPUs (AMD EPYC).", "CCSD(T) in PySCF, with no result as it passed its time limit: 24,004 s on 32 vCPUs (AMD EPYC).", "CCSD(T) in a triple-zeta basis, and MP2 in that and a quadruple-zeta one, in PySCF (13 atoms): 23,985 s on 60 vCPUs (AMD EPYC)."]}